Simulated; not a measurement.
{"formula": "BaSb2O4", "space_group": "C2/m", "property": "dielectric response", "method": {"name": "r²SCAN perturbation theory for the field, and r²SCAN+rVV10 finite displacements for the vibrations, at 0 K", "program": "dft", "known_error": "In our tests against measurements, in r²SCAN, electronic permittivities of main-group and closed-shell compounds were typically 4% too high (65 crystals), and static ones from 20 to 40 were 16% off (20, mostly measured at room temperature)."}, "notes": ["The indices and the reflectance, at normal incidence, hold well below the gap and above the vibrations, and the polarisability is by Clausius and Mossotti's relation. A single permittivity is a mean over directions, and the single index and the reflectance follow from the mean electronic permittivity. The principal indices are listed lowest first, and the birefringence is their spread.", "Tensors have x along a and y in the plane of a and b, and a Born tensor is that of the atom at its site's listed position, with a row for each direction of the field. An element's sites are numbered in the structure's order.", "The listed frequencies are harmonic, at Γ and transverse, with each degenerate set given once. Stability away from Γ wasn't calculated.", "The values leave out spin–orbit coupling.", "The remaining notes are on the crystal's structure and ground state.", "The gap in r²SCAN+rVV10 is typically 20 to 30% too narrow, by our tests."], "values": {"static_permittivity": 25.7, "electronic_permittivity": 3.73, "ionic_permittivity": 22.0, "refractive_index": 1.93, "principal_refractive_indices": [1.829, 1.893, 2.062], "birefringence": 0.233, "reflectance_below_the_gap": 0.101, "electronic_polarisability_Å3_per_formula_unit": 16.4, "static_permittivity_tensor": [[6.36, 0, 0], [0, 64.1, 0], [0, 0, 6.79]], "electronic_permittivity_tensor": [[3.57, 0, 0.05], [0, 4.25, 0], [0.05, 0, 3.36]], "born_charges_e": [{"site": "Ba", "mean": 2.72, "tensor": [[2.77, 0, 0.03], [0, 2.72, 0], [0.02, 0, 2.67]]}, {"site": "Sb1", "mean": 3.02, "tensor": [[2.27, 0, 0.36], [0, 4.49, 0], [0.41, 0, 2.29]]}, {"site": "Sb2", "mean": 3.06, "tensor": [[2.6, 0, 0.08], [0, 4.54, 0], [-0.22, 0, 2.03]]}, {"site": "O1", "mean": -2.37, "tensor": [[-0.86, 0, -0.19], [0, -4.3, 0], [0.17, 0, -1.96]]}, {"site": "O2", "mean": -2.05, "tensor": [[-2.59, 0, -0.38], [0, -1.67, 0], [-0.98, 0, -1.89]]}, {"site": "O3", "mean": -2.01, "tensor": [[-2.97, 0, 0.04], [0, -1.68, 0], [0.69, 0, -1.39]]}, {"site": "O4", "mean": -2.36, "tensor": [[-1.22, 0, 0.07], [0, -4.11, 0], [-0.08, 0, -1.76]]}], "infrared_active_frequencies_cm-1": [68, 82, 93, 110, 135, 136, 187, 220, 239, 254, 288, 296, 378, 538, 544, 552, 666, 677], "permittivity_that_each_adds": [0.23, 2.98, 0.14, 0.23, 0.48, 16.8, 0.01, 0.02, 0.1, 0.33, 0.03, 0.03, 0.15, 0.0, 0.07, 0.19, 0.22, 0.04], "other_optical_frequencies_cm-1": [37, 54, 73, 74, 97, 104, 106, 136, 145, 180, 194, 238, 268, 281, 307, 369, 538, 540, 547, 664, 737], "highest_polar_longitudinal_frequency_cm-1": 740}, "structure": {"cell": {"a": 19.616, "b": 4.231, "c": 7, "beta": 95.86}, "sites": [["Ba", "4i", 0.2485, 0, 0.2486], ["Sb", "4i", 0.0901, 0, 0.7978], ["Sb", "4i", 0.4104, 0, 0.5788], ["O", "4i", 0.0959, 0, 0.5105], ["O", "4i", 0.185, 0, 0.8947], ["O", "4i", 0.3153, 0, 0.6173], ["O", "4i", 0.398, 0, 0.2879]], "relaxed_in": "r²SCAN+rVV10", "starting_structure": "a guess, made by putting other elements into another crystal's structure, and relaxing or resizing it with learned potentials"}, "ground_state": {"method": "r²SCAN+rVV10", "program": "dft", "energy_above_hull_meV_per_atom": 7, "magnetic_order": "none"}, "notes_on_the_results": {"notes": ["Light that passes straight through the layers has indices of 1.830 and 2.062, which differ by 0.233.", "For a field straight across the layers the static permittivity is 6.36. Of the 22.0 that the ions add to the mean permittivity, 16.8 comes from the vibration at 136 cm⁻¹ (kinetic energy 87% O) and 2.98 from that at 82 cm⁻¹ (55% Ba and 42% Sb). The lowest vibration that adds 0.1 or more is at 68 cm⁻¹ (47% Ba, 41% Sb and 12% O), and adds 0.23. The polar vibrations' mean frequency, weighted by what each adds and taken over inverse squares, is 122 cm⁻¹.", "The lowest optical vibration's kinetic energy is 79% Sb and 13% O, and the highest one's 90% O.", "The structure's symmetry forbids piezoelectricity."]}, "run_times": {"this_property": ["r²SCAN+rVV10 finite-difference Γ-point phonons with their ground state (14 atoms, 36 k-points): 55 s on 16 vCPUs (AMD EPYC).", "r²SCAN DFPT permittivity and Born charges with their ground state (14 atoms, 36 k-points, further k-points of its own for the field's response): 22 s on 16 vCPUs (AMD EPYC).", "Together these used 21 vCPU-minutes."]}}